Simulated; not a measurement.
{"formula": "Sr2InReN4", "space_group": "P-1", "property": "elastic stiffness", "method": {"name": "r²SCAN, from the stresses under strains of about 1% with the atoms relaxed, at 0 K", "program": "dft", "known_error": "In our tests of r²SCAN on semiconductors and insulators without moments, the bulk modulus was typically 6% from the measured one (167 crystals), and the shear modulus 4%, mostly too high (57)."}, "notes": ["The constants are the independent ones, in Voigt's notation, with x along a and y in the plane of a and b.", "The first three moduli are a polycrystal's, as Hill's means of Reuss's and Voigt's bounds, and they give the sound speeds and the Debye temperature. The hydrostatic bulk modulus is a single crystal's, in the limit of zero pressure. The minimum conductivity is Cahill's estimate of what vibrations alone would carry in the same solid fully disordered, at high temperature, and isn't the crystal's.", "An elastically stable crystal can still have unstable vibrations.", "The values leave out spin–orbit coupling.", "The remaining notes are on the crystal's structure and ground state.", "The gap in r²SCAN is typically 20 to 30% too narrow, by our tests."], "structure": {"cell": {"a": 5.744, "b": 6.172, "c": 8.278, "alpha": 87.12, "beta": 85.4, "gamma": 89.6}, "sites": [["Sr", "2i", 0.2055, 0.226, 0.0237], ["Sr", "2i", 0.2258, 0.2116, 0.5356], ["In", "2i", 0.2869, 0.6882, 0.225], ["Re", "2i", 0.2603, 0.7138, 0.705], ["N", "2i", 0.0801, 0.4791, 0.773], ["N", "2i", 0.1517, 0.9475, 0.8059], ["N", "2i", 0.2462, 0.7833, 0.4877], ["N", "2i", 0.4356, 0.3412, 0.2618]], "relaxed_in": "r²SCAN", "starting_structure": "a guess, made by putting other elements into another crystal's structure, and relaxing or resizing it with learned potentials"}, "values": {"bulk_modulus_GPa": 61.0, "shear_modulus_GPa": 31.7, "young_modulus_GPa": 81.2, "poisson_ratio": 0.28, "elastically_stable": true, "elastic_constants_GPa": {"C11": 118, "C12": 41.3, "C13": 54.9, "C22": 77.6, "C23": 36.4, "C33": 126, "C44": 32.3, "C55": 43.3, "C66": 28.6, "C14": -0.3, "C15": -7.4, "C16": 3.6, "C24": 12.4, "C25": 7.8, "C26": 5.0, "C34": 13.2, "C35": -4.5, "C36": 4.6, "C45": 3.8, "C46": 2.2, "C56": 2.2}, "density_g_per_cm3": 6.05, "hydrostatic_bulk_modulus_GPa": 56.8, "bulk_modulus_bounds_GPa": [56.8, 65.2], "shear_modulus_bounds_GPa": [30.0, 33.4], "universal_anisotropy_index": 0.72, "bulk_over_shear_modulus": 1.92, "young_moduli_along_x_y_z_GPa": [80.4, 54.6, 91.7], "linear_compressibilities_along_x_y_z_per_TPa": [2.83, 10.4, 4.36], "longitudinal_sound_speed_km_per_s": 4.13, "transverse_sound_speed_km_per_s": 2.29, "mean_sound_speed_km_per_s": 2.55, "debye_temperature_K": 288, "minimum_lattice_thermal_conductivity_W_per_m_K": 0.7}, "ground_state": {"method": "r²SCAN", "program": "dft", "energy_above_hull_meV_per_atom": 0, "magnetic_order": "none"}, "run_times": {"this_property": ["r²SCAN relaxation in a fixed cell for the elastic constants, 13 runs (16 atoms, 72 k-points): from 11 s (5 steps) to 37 s (6 steps) on 16 vCPUs, summing to 6.0 min."]}}